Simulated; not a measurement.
{"material": "CaZn2Al2", "structure_type": "space group I4/mmm", "space_group": "I4/mmm (139)", "method": "Plane-wave PAW DFT, on a perfect, fully ordered crystal. r²SCAN, PBEsol and RPBE each relaxed it at 0 K within its space group, and searched its primitive cell for a lower electronic or magnetic state. Each keeps its own lattice. The main method is r²SCAN, whose lattice and moments any further method takes, with no such search. Spin–orbit coupling is left out unless it's named. The values are thermal means at 295 K over the interpolated bands' Fermi surface, of both spins. ρλ is the resistivity times the mean free path if every state has the same path, and at equal specularity and reflection a lower one usually means that walls and grain boundaries cost less. Its mean is that of the mean conductivity. The ballistic conductance is per area of the named plane. Sheets are counted in the double-zone scheme where the space group sticks bands together. A separate HSE06 run did search for a lower state, and the doubts give its result. These values have no lab check of their own.", "conventional_cell_by_method": {"r²SCAN": {"a_A": 4.1043, "c_A": 11.2719}, "PBEsol": {"a_A": 4.0759, "c_A": 11.2444}, "RPBE": {"a_A": 4.166, "c_A": 11.5787}}, "primitive_cell_in_r²SCAN": {"vectors_A": [[-2.0522, 2.0522, 5.6359], [2.0522, -2.0522, 5.6359], [2.0522, 2.0522, -5.6359]], "fractional_sites": [["Ca", 0.0, 0.0, 0.0], ["Zn", 0.3909, 0.3909, 0.0], ["Zn", 0.6091, 0.6091, 0.0], ["Al", 0.75, 0.25, 0.5], ["Al", 0.25, 0.75, 0.5]]}, "by_method": {"r²SCAN": {"rho_lambda_1e-16_ohm_m2": {"along a": 11.4, "along c": 12.6, "mean": 11.8}, "ballistic_conductance_1e15_S_m2": {"(001)": 0.571, "(100)": 0.633, "(110)": 0.635, "(101)": 0.657, "(111)": 0.643, "mean over all planes": 0.638}, "area_of_both_spins_per_A2": 26.0, "mean_speed_1e5_m_s": 9.71, "states_per_eV_and_atom": 0.335}, "PBEsol": {"rho_lambda_1e-16_ohm_m2": {"along a": 11.1, "along c": 12.2, "mean": 11.4}, "ballistic_conductance_1e15_S_m2": {"(001)": 0.591, "(100)": 0.648, "(110)": 0.654, "(101)": 0.674, "(111)": 0.662, "mean over all planes": 0.657}, "area_of_both_spins_per_A2": 26.8, "mean_speed_1e5_m_s": 9.26, "states_per_eV_and_atom": 0.354}, "RPBE": {"rho_lambda_1e-16_ohm_m2": {"along a": 11.6, "along c": 12.9, "mean": 12.0}, "ballistic_conductance_1e15_S_m2": {"(001)": 0.556, "(100)": 0.62, "(110)": 0.624, "(101)": 0.646, "(111)": 0.632, "mean over all planes": 0.627}, "area_of_both_spins_per_A2": 25.5, "mean_speed_1e5_m_s": 9.18, "states_per_eV_and_atom": 0.368}, "r²SCAN with spin–orbit coupling": {"rho_lambda_1e-16_ohm_m2": {"along a": 11.4, "along c": 12.7, "mean": 11.8}, "ballistic_conductance_1e15_S_m2": {"(001)": 0.569, "(100)": 0.633, "(110)": 0.634, "(101)": 0.657, "(111)": 0.642, "mean over all planes": 0.637}, "area_of_both_spins_per_A2": 26.0, "mean_speed_1e5_m_s": 9.67, "states_per_eV_and_atom": 0.335}, "LAK": {"rho_lambda_1e-16_ohm_m2": {"along a": 11.4, "along c": 12.6, "mean": 11.7}, "ballistic_conductance_1e15_S_m2": {"(001)": 0.573, "(100)": 0.633, "(110)": 0.635, "(101)": 0.658, "(111)": 0.643, "mean over all planes": 0.639}, "area_of_both_spins_per_A2": 26.0, "mean_speed_1e5_m_s": 9.93, "states_per_eV_and_atom": 0.327}, "TASK": {"rho_lambda_1e-16_ohm_m2": {"along a": 11.5, "along c": 13.0, "mean": 12.0}, "ballistic_conductance_1e15_S_m2": {"(001)": 0.559, "(100)": 0.625, "(110)": 0.624, "(101)": 0.648, "(111)": 0.633, "mean over all planes": 0.627}, "area_of_both_spins_per_A2": 25.6, "mean_speed_1e5_m_s": 10.3, "states_per_eV_and_atom": 0.314}, "HSE06": {"rho_lambda_1e-16_ohm_m2": {"along a": 11.3, "along c": 12.5, "mean": 11.7}, "ballistic_conductance_1e15_S_m2": {"(001)": 0.575, "(100)": 0.637, "(110)": 0.639, "(101)": 0.663, "(111)": 0.647, "mean over all planes": 0.643}, "area_of_both_spins_per_A2": 26.2, "mean_speed_1e5_m_s": 10.8, "states_per_eV_and_atom": 0.304}}, "mean_rho_lambda": {"range_across_methods_as_percent_of_their_mean": 4.6, "over_copper's_in_the_same_functional": {"r²SCAN": 1.79, "PBEsol": 1.75, "RPBE": 1.73, "r²SCAN with spin–orbit coupling": 1.79, "LAK": 1.78, "TASK": 1.82, "HSE06": 1.77}}, "sheets_in_r²SCAN_at_0_K_with_at_least_1_percent_of_the_area": [{"copies": 1, "form": "open", "percent_of_the_area": 51.0, "mean_speed_1e5_m_s": 8.43}, {"copies": 1, "form": "open", "percent_of_the_area": 31.0, "mean_speed_1e5_m_s": 11.7}, {"copies": 1, "form": "closed, around holes", "percent_of_the_area": 12.0, "mean_speed_1e5_m_s": 10.5}, {"copies": 4, "form": "closed, around holes", "percent_of_the_area": 5.4, "mean_speed_1e5_m_s": 8.07}], "percent_of_the_projected_states_within_0.1_eV_of_the_Fermi_level_in_r²SCAN": {"Ca s": 6, "Ca p": 2, "Ca d": 9, "Zn s": 8, "Zn p": 16, "Zn d": 1, "Al s": 5, "Al p": 53, "Al d": 1}, "notes_on_the_results": {"doubts": ["In HSE06 the program warned of a possible lower state, with a gap or unpaired spins, though true metals can get that warning too. A search of the primitive cell found none."]}, "run_times": ["r²SCAN relaxation of the crystal, with a search for lower electronic states, in the DFT code (5 atoms): 265 s on 32 vCPUs (Intel Xeon).", "PBEsol relaxation of the crystal, with a search for lower electronic states, in the DFT code (5 atoms): 161 s on 32 vCPUs (Intel Xeon).", "RPBE relaxation of the crystal, with a search for lower electronic states, in the DFT code (5 atoms): 538 s on 32 vCPUs (Intel Xeon).", "r²SCAN Fermi surface, in the DFT code (5 atoms): 29 s on 16 vCPUs (Intel Xeon 6975P-C).", "PBEsol Fermi surface, in the DFT code (5 atoms): 14 s on 16 vCPUs (Intel Xeon 6975P-C).", "RPBE Fermi surface, in the DFT code (5 atoms): 24 s on 16 vCPUs (Intel Xeon).", "r²SCAN with spin–orbit coupling Fermi surface, in the DFT code (5 atoms): 54 s on 16 vCPUs (Intel Xeon 6975P-C).", "LAK Fermi surface, in the DFT code (5 atoms): 23 s on 16 vCPUs (Intel Xeon 6975P-C).", "TASK Fermi surface, in the DFT code (5 atoms): 31 s on 16 vCPUs (Intel Xeon).", "HSE06 Fermi surface, in the DFT code (5 atoms): 38 s on 16 vCPUs (Intel Xeon 6975P-C).", "HSE06 Fermi surface after a search for lower electronic states, in the DFT code (5 atoms): 160 s on 16 vCPUs (AMD EPYC 9755)."]}